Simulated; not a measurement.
{"title": "Diffusion of Ar through NiAl, as an interstitial", "series": ["Ar in intermetallic compounds, between the sites", "Light impurities in NiAl, between the sites"], "method": "Plane-wave PAW DFT in VASP 6.6.1, in a neutral periodic cell of the ideal crystal, of fixed size, with no spin–orbit coupling. The supercells have no spin, though PBEsol tested the guest's main structures for a moment. The learned potentials PET-OMat-S 1.0 and PET-MAD-S 1.6 proposed structures and shaped the optimiser's steps, and give none of the values. r²SCAN relaxed them with quicker settings: a coarse 2×2×2 k-mesh, a smearing of 0.2 eV, a cutoff of 400 eV, and softer PAW datasets, some with fewer semicore shells. Those also gave the guest's force constants, by central differences with the host held still. Its final energies are single points at 500 eV, with the recommended or harder datasets, on a 5×5×5 mesh in the coarse mesh's density (Harris's energy), extrapolated from a smearing of 0.1 eV to none. For those each structure was given any symmetry that it had within 0.1 Å, and stretched to those datasets' lattice, which was relaxed at 800 eV. r²SCAN+rVV10, PBEsol and RPBE gave single points at those structures on the coarse mesh, stretched to each one's own lattice (for r²SCAN+rVV10 only to first order, by the pressure), and take r²SCAN's correction for the mesh and its force constants. Each relaxed its own gases and elements.", "search": "Between them the potentials found 12 forms and tried 112 paths. r²SCAN's runs on those that could matter numbered 15 for single points, 2 for relaxations and 2 for searches for saddles. Each new saddle that converged was followed down to its ends. Twenty random cases were searched again, harder and from another seed but with the same potentials. They gave no path that was over 0.02 eV (1%) lower. The guest may push out a host atom that stays near, but the crystal has no other defect. In a real film, grain boundaries are often much faster than the lattice.", "definitions": "A migration barrier is the highest saddle of the lowest path found on which the guest can travel without end in those directions, over its lowest form. Directions are on the conventional cell's three axes. The diffusivity is a lone interstitial's, from harmonic transition-state theory for each hop found, summed over the crystal's network of them. It counts only the guest's own vibrations, and leaves out the host's, tunnelling, recrossing, expansion, melting and changes of phase. The theory fails where a barrier is under a few kT, and an error of 0.1 eV is 0.75 decades at 400 °C. The activation energy and D₀ are those of the tangent to ln D against 1/kT. The permeability is the interstitials' steady flux times a film's thickness, with 1 bar of each named gas on one side and no guest on the other. It assumes a dilute solution, surfaces in equilibrium with the gases, and that no compound of the guest forms, so under a reactive gas it's only a coefficient, to be scaled down to the guest's real activity. A relaxation volume is the defect's swelling of the crystal at a fixed shape: the rise in the cell's pressure times its volume, over the bulk modulus for an even scaling of the perfect crystal. A free crystal's can differ much where the crystal is anisotropic or its atoms shift under pressure, and a small one even in sign. The strain energy is roughly what the even swelling would release, and hasn't been taken off.", "known_errors": "We found no sound measurement for this sort of guest and host, so these values are unchecked. In tests, a still finer mesh moved barriers by up to 0.04 eV (3%) in eight cases, harder datasets at 600 eV by up to 0.01 eV (1%) in six, and a self-consistent density by as much in five. The fine mesh's own correction can be 0.2 eV (about 10%), so the path that the coarse one chose may not be quite the lowest. The cell's size wasn't tested. Relaxation volumes come from the coarse mesh, and were up to 12% off for five interstitials, and probably about 20% for copper's vacancy, though one doubtful test gave 50%. A hop that seemed to lie well under the highest had only one single point, which can miss its top.", "doubts": ["Some of these results are doubtful; see the notes after them."], "host": {"name": "NiAl", "structure": "CsCl type", "space_group": "Pm-3m (221)", "r²SCAN lattice constants, Å": [2.862, 2.862, 2.862], "r²SCAN bulk modulus, under a uniform stretch with no relaxation, GPa": 180, "supercell": "108 sites, about 12 Å or more from their images", "formation energy, eV per atom": {"r²SCAN": -0.69, "r²SCAN+rVV10": -0.69, "PBEsol": -0.68, "RPBE": -0.64}, "r²SCAN mean Bader charges, e": {"Ni": -1.88, "Al": 1.88}}, "traps": "In r²SCAN, the Al vacancy binds this guest by 5.54 eV. That vacancy isn't a plain one: when alone a host atom takes another element's site. In r²SCAN, the Ni vacancy binds this guest by 4.35 eV. With vacancies in equilibrium, r²SCAN has at most about 10^-24 of the guests as interstitials at 400 °C. So a measured diffusivity would be that much lower, unless the guest moves faster with vacancies, which wasn't calculated. Such traps lower the effective diffusivity, but not the steady permeation by interstitials.", "values": {"migration barrier in all three dimensions, eV": {"static": {"r²SCAN": 0.18, "r²SCAN+rVV10": 0.18, "PBEsol": 0.16, "RPBE": 0.14}, "with zero-point energies": {"r²SCAN": 0.16, "r²SCAN+rVV10": 0.16, "PBEsol": 0.14, "RPBE": 0.13}}, "agreement": "r²SCAN, r²SCAN+rVV10, PBEsol and RPBE put the lowest static barrier from 0.14 to 0.18 eV, a spread of 22% of r²SCAN's value.", "diffusivity": {"log₁₀ D, with D in m²/s": {"100 °C": {"r²SCAN": -9.4, "r²SCAN+rVV10": -9.4, "PBEsol": -9.1, "RPBE": -8.9}, "400 °C": {"r²SCAN": -8.4, "r²SCAN+rVV10": -8.4, "PBEsol": -8.3, "RPBE": -8.1}, "800 °C": {"r²SCAN": -7.9, "r²SCAN+rVV10": -7.9, "PBEsol": -7.9, "RPBE": -7.8}}, "activation energy at 400 °C, eV": {"r²SCAN": 0.16, "r²SCAN+rVV10": 0.16, "PBEsol": 0.14, "RPBE": 0.13}, "log₁₀ D₀ at 400 °C, with D₀ in m²/s": {"r²SCAN": -7.2, "r²SCAN+rVV10": -7.2, "PBEsol": -7.2, "RPBE": -7.2}}, "log₁₀ of the permeability, in atoms m⁻¹ s⁻¹": {"under Ar": {"100 °C": {"r²SCAN": -146.6, "r²SCAN+rVV10": -145.1, "PBEsol": -134.2, "RPBE": -139.1}, "400 °C": {"r²SCAN": -74.3, "r²SCAN+rVV10": -73.5, "PBEsol": -67.5, "RPBE": -70.2}, "800 °C": {"r²SCAN": -40.8, "r²SCAN+rVV10": -40.3, "PBEsol": -36.6, "RPBE": -38.3}}}}, "the lowest form, in r²SCAN": {"form": "The guest lies 1.59 Å from the nearest site, which is one of Al.", "guest's nearest atoms' distances, Å": {"Ni": [2.12, 2.12, 2.74, 2.74], "Al": [2.19, 2.19]}, "guest's Bader charge, e": -0.51, "guest's Bader volume, Å³": 13.7, "quanta of the guest's vibrations, meV": [35, 36, 38], "relaxation volume, Å³": 29.3, "strain energy of the fixed cell, eV": 0.38, "atoms around the guest (x y z from it, Å)": "Ni 1.08 -1.82 0.00; Ni 1.08 1.82 0.00; Al -1.03 0.00 1.94; Al -1.03 0.00 -1.94; Ni -2.31 1.48 0.00; Ni -2.31 -1.48 0.00; Al 2.31 0.00 -1.50; Al 2.31 0.00 1.50; Al -0.69 -2.86 -1.42; Al -0.69 -2.86 1.42; Al -0.69 2.86 -1.42; Al -0.69 2.86 1.42; Ni 0.75 1.39 2.87; Ni 0.75 -1.39 2.87; Ni 0.75 1.39 -2.87; Ni 0.75 -1.39 -2.87"}, "the highest saddle for travel in all three dimensions, in r²SCAN": {"on a hop in which": "the guest moves 1.05 Å", "form": "The guest lies 1.44 Å from the nearest site, which is one of Al. Site with no atom of its own within 0.7 Å: Al (1.4 Å from the guest). An atom of Al (2.2 Å from the guest) lies off the sites, or shares one.", "guest's nearest atoms' distances, Å": {"Ni": [2.1, 2.1], "Al": [2.16, 2.43, 2.43]}, "guest's Bader charge, e": -0.53, "guest's Bader volume, Å³": 13.9, "quanta of the guest's vibrations across the path, meV": [38, 41], "relaxation volume, Å³": 29.7, "strain energy of the fixed cell, eV": 0.39, "atoms around the guest (x y z from it, Å)": "Ni 0.67 -1.88 0.67; Ni 0.67 1.88 0.67; Al -1.52 0.00 -1.52; Al -1.19 0.00 2.11; Al 2.11 0.00 -1.19; Al 1.96 0.00 1.96; Ni -2.57 1.39 0.39; Ni -2.57 -1.39 0.39; Ni 0.39 1.39 -2.57; Ni 0.39 -1.39 -2.57; Al -1.00 -2.86 -1.00; Al -1.00 2.86 -1.00"}, "path": {"about": "These hops can be repeated without end, with any steps between forms that differ by under 0.35 Å, which are taken to have no barrier and aren't listed. Energies here are r²SCAN's with the quicker settings, which can be 0.1 eV or more off, over form A, which is the lowest. A form with no energy wasn't fully relaxed in DFT, and its shape may be a learned potential's.", "forms": {"A": {"energy, eV": 0.0, "form": "The guest lies 1.59 Å from the nearest site, which is one of Al.", "guest's nearest atoms' distances, Å": {"Ni": [2.12, 2.12, 2.74, 2.74], "Al": [2.19, 2.19]}}}, "hops": [{"from": "A", "to": "A", "in which": "the guest moves 0.97 Å", "top, eV": 0.06}, {"from": "A", "to": "A", "in which": "the guest moves 1.05 Å", "top, eV": 0.16}]}, "notes_on_the_results": {"doubts": ["The fixed cell holds 0.38 eV of strain with the lowest interstitial, and in a larger one its energy would probably be lower by half of that or more.", "The fixed cell holds 0.39 eV of strain with the highest saddle, and in a larger one its energy would probably be lower by half of that or more."]}, "run_times": ["a perfect crystal, relaxed in r²SCAN in VASP, 4 runs (1 to 2 atoms): 49 to 99 s each on 32 vCPUs (AMD EPYC).", "a perfect crystal, relaxed in PBEsol in VASP, 3 runs (1 to 2 atoms): 27 to 43 s each on 32 vCPUs (AMD EPYC, Intel Xeon).", "a perfect crystal, relaxed in RPBE in VASP, 3 runs (1 to 2 atoms): 27 to 74 s each on 32 vCPUs (AMD EPYC, Intel Xeon).", "a perfect crystal, relaxed in r²SCAN+rVV10 in VASP, 3 runs (1 to 2 atoms): 52 to 110 s each on 32 vCPUs (AMD EPYC, Intel Xeon).", "a reference gas, relaxed in r²SCAN in VASP, with its vibrations (1 atoms): 55 s on 16 vCPUs (AMD EPYC).", "a reference gas, relaxed in PBEsol in VASP, with its vibrations (1 atoms): 25 s on 16 vCPUs (Intel Xeon).", "a reference gas, relaxed in RPBE in VASP, with its vibrations (1 atoms): 31 s on 16 vCPUs (AMD EPYC).", "a reference gas, relaxed in r²SCAN+rVV10 in VASP, with its vibrations (1 atoms): 80 s on 16 vCPUs (Intel Xeon).", "single points in r²SCAN and r²SCAN+rVV10 in VASP, with Bader charges by critic2, and r²SCAN's levels on the fine mesh, 4 runs (108 to 109 atoms): 1,374 to 4,863 s each on 32 vCPUs (AMD EPYC, Intel Xeon).", "a PBEsol single point in VASP, on the coarse mesh, 4 runs (108 to 109 atoms): 564 to 860 s each on 16 vCPUs (AMD EPYC).", "a RPBE single point in VASP, on the coarse mesh, 4 runs (108 to 109 atoms): 605 to 711 s each on 16 vCPUs (AMD EPYC).", "a search for forms and paths with the learned potential PET-OMat-S 1.0, which only proposes structures (109 atoms): 388 s on 8 vCPUs (AMD EPYC).", "a search for forms and paths with the learned potential PET-MAD-S 1.6, which only proposes structures (109 atoms): 1,243 s on 8 vCPUs (AMD EPYC).", "the choice of the next runs, with any further paths from the learned potential PET-OMat-S 1.0, 3 runs: 2 to 4 s each on 4 vCPUs (AMD EPYC, Intel Xeon).", "a r²SCAN single point in VASP, to screen a proposed structure, 15 runs (109 atoms): 541 to 1,119 s each on 16 vCPUs (AMD EPYC, Intel Xeon).", "a r²SCAN relaxation in VASP, with the guest's force constants, 2 runs (109 atoms): 1,720 to 4,423 s each on 32 vCPUs (AMD EPYC, Intel Xeon).", "a r²SCAN search for a saddle in VASP, with the guest's force constants and a descent to its ends, 2 runs (109 atoms): 3,053 to 4,653 s each on 32 vCPUs (AMD EPYC).", "PBEsol single points in VASP, with and without spin, 2 runs (109 atoms): 1,402 to 1,751 s each on 16 vCPUs (AMD EPYC, Intel Xeon)."]}